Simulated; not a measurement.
{"formula": "CuPS4", "space_group": "C2/c", "property": "band gap", "method": {"name": "HSE06, without phonons or spin–orbit coupling, but for the values that name the coupling", "program": "dft", "known_error": "In our tests on 80 compounds of Cu or Ag, HSE06 missed the measured gap by 0.35 eV on average, and was usually too narrow."}, "notes": ["HSE06's band edges were sought on its k-mesh, at points where the ground state's bands lie at or near their edges, and where its own levels pointed to a narrower gap. So a place that symmetry doesn't fix is usually taken from those bands, and is only rough.", "Coordinates of k are in the reciprocal axes of the conventional cell."], "caution": "The crystal's structure or ground state is in some doubt; see the notes after the results.", "values": {"band_gap_eV": 1.71, "gap_type": "indirect", "valence_top_at": "near k = (0.48, 0.02, −0.4)", "conduction_bottom_at": "Γ", "least_direct_gap_eV": 1.8, "least_direct_gap_at": "near k = (0.02, 0, −0.24)", "band_gap_with_spin_orbit_eV": 1.71}, "structure": {"cell": {"a": 12.118, "b": 8.934, "c": 5.572, "beta": 106.93}, "sites": [["Cu", "4c", 0.25, 0.25, 0], ["P", "4e", 0, 0.7483, 0.25], ["S", "8f", 0.0986, 0.3687, 0.0508], ["S", "8f", 0.1305, 0.1342, 0.6752]], "relaxed_in": "r²SCAN+rVV10", "starting_structure": "a guess, made by putting other elements into another crystal's structure, and relaxing or resizing it with learned potentials"}, "ground_state": {"method": "r²SCAN+rVV10", "program": "dft", "energy_above_hull_meV_per_atom": 51, "band_gap_eV": 0.96, "magnetic_order": "none"}, "notes_on_the_results": {"notes": ["Spin–orbit coupling doesn't change the gap in r²SCAN on this structure, and so is taken not to change HSE06's.", "The remaining notes are on the crystal's structure and ground state.", "The crystal's relaxation began in space group P-1 with 12 atoms in the primitive cell, and ended within 0.03 Å of the higher symmetry of space group C2/c.", "Learned potentials relaxed some other structures of this formula and put them higher, and DFT didn't calculate them, so one may still be lower."]}, "run_times": {"this_property": ["HSE06 single point with band energies (12 atoms, 60 k-points, bands at 8 k-points): 25 s on 32 vCPUs (AMD EPYC).", "r²SCAN single point (12 atoms, 36 k-points): 9 s on 4 vCPUs (AMD EPYC).", "r²SCAN single point (12 atoms, 168 k-points): 10 s on 16 vCPUs (AMD EPYC).", "r²SCAN single point with band energies, 3 runs (12 atoms, 80 k-points): from 8 s (bands at 30 k-points) to 13 s (bands at 245 k-points) on 16 vCPUs (AMD EPYC), summing to 30 s.", "r²SCAN+SOC single point with band energies (12 atoms, 60 k-points, with a search for the band edges over many further k-points): 20 s on 16 vCPUs (AMD EPYC).", "Together these used 30 vCPU-minutes.", "Of these, the runs added for a study of the band edges with spin–orbit coupling (methods run: r²SCAN, r²SCAN+SOC) used 17 vCPU-minutes.", "A calculation may also rest on runs that weren't added for it."]}}